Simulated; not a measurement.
{"film": "amorphous In–Ga oxide (In:Ga = 1:1)", "defect": "an added O₂ molecule", "series": "O₂ molecules in amorphous In–Ga oxide (In:Ga = 1:1), from site to site", "method": "Plane-wave PAW DFT in our DFT code, at the one k-point (¼, ¼, ¼) and at the film's own fixed lattice. r²SCAN found the structures, with the middle of a smooth cutoff at 330 eV in the searches and then at 540 eV. HSE06, DD-PBE0 and HISS are single points at those structures, at 510 eV. DD-PBE0 has 1/ε∞ = 0.275 of exact exchange, by the film's calculated ε∞, and HISS is a double range-separated hybrid. An even number of electrons was relaxed without spin, and then tested for a lower magnetic state in r²SCAN, but not in the hybrids. \"HSE06, relaxed\" is no single point, but has each structure converged again in HSE06. At each charge DFT relaxed starting structures about the site. Where a first round of those gave a form of the wanted sort, with an even number of electrons, a learned potential proposed more. The lowest form of that sort was taken, which needn't be the lowest in the cell. Where hops were searched, it then settled, step by step, into any lower minimum that it reaches with its charge kept, either over less than 0.2 eV or, if that minimum is no hop away, by a way no higher than its lowest hop. The film wasn't annealed about it. The two added O stay bonded: as a molecule at 0, a superoxide at −1 and a peroxide at −2. Unlike other even forms, the molecule was relaxed with spin, as a triplet, and has to keep at least 1.4 of its spin of 2 on its own atoms. Two separate added O may lie lower, and so may the charge −4, as two oxide ions. The first starts lay within about 3.5 Å of the chosen O, and were followed wherever they relaxed to. No dispersion correction was added, which would lower a molecule's energy in the film. Its turning and rattling are treated as harmonic vibrations, which is crude in a wide void. A hop moves the defect by over 1.5 Å, or changes which anions are bonded to each other. It keeps its charge all the way, and in r²SCAN has a barrier back of at least 0.15 eV. Ways on which the charge leaves for a band weren't aimed at, and don't count. A hop may only cross the void that it's in, and leaving that can take several times as much, so the lowest doesn't show how mobile it is. It starts beside its cell's widest void, so the barriers to leaving that are probably higher than those between narrower places. Only the triplet's moves to other voids were aimed at, and at most sites only to those in which the molecule has at least 1.6 of its spin. That shuts out narrow voids, and any where it shares its spin with the film's O. A way counts if it keeps 1.4 at every minimum, though it may have less at a saddle. Splitting, or bonding to the film's O as a singlet, may be easier. A hop's barrier is r²SCAN's highest saddle over the start, with no zero-point energy or correction for images. Where it has several, those within 0.1 eV of that one were tested too, and some lower ones, as where its prefactor is large. Its rate adds the waiting time over any of them that lengthens the wait by a quarter or more in some method. An untested one may still be the slowest. A rate is along that one way, and counts no time in any minimum but the start. A hop's end may fall further. A single hop may be undone, so these aren't the activation energies of diffusion. Climbing-image nudged elastic bands (NEBs) ran towards the likeliest neighbouring minima. A saddle was sought at each hump, and any that converged was relaxed down both sides, until saddles, or NEBs with no hump, joined the two ends, or a few rounds had run. The lowest hops found are given, with each sort of end in turn. Rates are from harmonic transition-state theory with quantum modes and no thermal expansion, times Skodje and Truhlar's tunnelling factor for a parabolic barrier. A prefactor is one saddle's rate divided by exp(−barrier/kT), so it includes the zero-point energy, which the barrier leaves out. Every method's rate has r²SCAN's prefactor, in which any other mode within 15 cm⁻¹ of zero counts as 15. The modes are the whole cell's, at the lower cutoff. Structures and charges are r²SCAN's. A way that was still unjoined after a few rounds of NEBs was dropped, unless those put it under every joined hop, in which case more were run. In, Ga and Zn count as bonded to O, F or N within 2.65, 2.35 and 2.5 Å, and to Cl within 0.35 more. Two anions are bonded within 2.1 Å, or 2.3 with Cl. A metal's count of O leaves out an added O₂. Its bond to O is broken or made if it passes that length by 0.15 Å on both sides.", "film's_making": "The film is modelled by 8 cubic, periodic and stoichiometric cells of 180 atoms, with no surface and no hydrogen of their own. A learned potential cooled each from a melt, at 10 K/ps from 1,900 to 700 K, at no pressure. r²SCAN relaxed the cells to zero pressure, though a cube keeps a shear stress of about 1 GPa, and aged them: it put a vacancy (neutral, and +2) or a proton at each O, or a hydride beside each metal atom, relaxed, undid that and relaxed again, and kept any form that was over 0.04 eV lower with no O–O or metal–metal bond. A wider search can still find lower ones. A sputtered or ALD film isn't made so, and its structure may differ.", "known_errors": "At 14 sites of seven such defects in two compositions, r²SCAN's search was repeated with about twice the starts and paths. Two, of F and Cl in an O's place, found lower starts and hadn't ended. Of the others' 14 lowest barriers, eight stayed within 0.05 eV, and six fell, by 3 to 23%, so a lower hop is often missed. Converged again in cells four times as large, in r²SCAN at the lower cutoff, 13 barriers moved by 0.06 eV (root mean square; 4% of their mean), and one of them by about 20%. Another, which moves 26 atoms, didn't converge there. At the same structures, 94 r²SCAN barriers, none of them O₂'s, differed in VASP by 0.05 eV (root mean square; 4% of their mean), and the oxide ion's by 9%. Against the RPA at the same structures, 131 barriers of F, Cl, N₂ and the oxide ion differed by 8% in r²SCAN, 4% in HSE06, 5% in DD-PBE0 and 14% in HISS (root mean squares, over their mean of 1.3 eV). These defects' prefactors weren't tested, and nor was the harmonic approximation.", "lab_check": "We know of no measured barrier or rate that is surely this defect's, so these values are unchecked.", "cell": {"atoms": "In36 Ga36 O108", "side_Å": 13.21, "film's_density_g/cm³": 6.02}, "site": "cell 5, site 128, an O that was chosen beside its cell's widest void", "charges": [{"charge": "0", "start": {"it_is": "a triplet O₂ molecule", "bonds": ["O–O at 1.213 Å"], "its_anions": [{"atom": "O", "its_metals_(and_how_many_O_each_has)": "In at 2.43 Å (5 O)", "Bader_charge_e": -0.08, "spin": 0.88}, {"atom": "O", "its_metals_(and_how_many_O_each_has)": "In at 2.42 Å (6 O)", "Bader_charge_e": -0.1, "spin": 0.84}]}, "other_charges'_lowest_forms,_with_electrons_at_the_conduction_edge": {"−1": {"away_Å": 0.2, "over_this_start,_with_that_move_but_no_barrier_eV": {"r²SCAN": -0.62, "HSE06": -0.92, "DD-PBE0": -1.34, "HISS": -1.45, "HSE06, relaxed": -0.93}}, "−2": {"away_Å": 4.4, "over_this_start,_with_that_move_but_no_barrier_eV": {"r²SCAN": -0.65, "HSE06": -1.08, "DD-PBE0": -1.88, "HISS": -2.0, "HSE06, relaxed": -1.12}}}, "search": "12 relaxations at neighbouring places, 11 NEBs and 11 saddles, some of which may be the same", "hops": "None with a converged saddle, and its charge and spin kept all the way, was found within about 3.5 eV, which doesn't show that there is none.", "notes": ["In r²SCAN, HSE06, DD-PBE0, HISS and relaxed HSE06, another charge's lowest form lies under this one, so it may sooner change its charge in a film that has free electrons. Doing so in place may take more."]}], "note_on_the_runs": "A run of rough relaxations has up to four, with the time of all and the steps of the longest.", "run_times": ["rough r²SCAN relaxations of a search, in our DFT code, 3 runs (182 atoms): 939 to 1,503 s each on 8 vCPUs (Intel Xeon).", "rough r²SCAN bands, with their saddles and descents, in our DFT code, 11 runs (182 atoms): 452 to 14,571 s each on 8 vCPUs (AMD EPYC, Intel Xeon)."]}